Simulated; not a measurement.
{"property": "how strain changes a point defect's energies", "host": "zinc-blende BN", "formula": "BN", "defect": "Ti on a site of B", "symbol": "Ti_B", "method": "Plane-wave PAW DFT, in a supercell of 256 sites with one k-point away from Γ, Gaussian smearing of 0.01 eV and no symmetry, at 0 K and without vibrations, dispersion or spin–orbit coupling. Each charge starts from its own lowest site, structure and spin, which a search of many sites, rebonded shapes and random moves had found in r²SCAN and HSE06, without strain. HSE06 relaxed the atoms to 0.005 eV/Å without strain, and to 0.01 at each strain of the series. DD-r²SCAN and r²SCAN each moved the atoms again, without strain. Each method has its own lattice and elastic constants, and its cutoff's middle is 510 eV in HSE06, 570 eV in DD-r²SCAN and 570 eV in r²SCAN. DD-r²SCAN is a dielectric-dependent global hybrid on r²SCAN, whose 22.4% of exact exchange is the inverse of r²SCAN's optical permittivity. G₀W₀ gives only the slope of the host's gap, on r²SCAN's orbitals and lattice and among 6×6×6 k-points. Each relaxed cell was searched for lower electronic states, with an open shell's net spin held. A strained one starts from the unstrained structure and magnetic order, so another form may come lower under strain. Dipoles come from the stress less the perfect supercell's, averaged over the defect's own symmetry. Charged formation energies have Kumagai and Oba's correction, with r²SCAN's static permittivity and its slope in the strain. Their dipoles take the band edge's own slope, in place of the program's estimated offset.", "known_error": "Against measurements, and as a share of their mean size, HSE06 missed the volumes of 12 dopants in Si, Ge, GaAs and diamond by 20% on average, the pressure shifts of 16 levels in Si, Ge, GaAs and InP by 19%, and the traceless dipoles of 6 defects in Si and diamond by 26%, with every clear sign right. Most of those levels' shifts are largely the band's own. No other host was checked, and so no oxide or nitride.", "definitions": "Strain and stress are positive in tension. The conventional cell's a lies along x and its b in the plane of x and y, and tensors are listed as xx, yy, zz, yz, xz and xy. The elastic dipole is minus the formation energy's slope in the strain, with the atoms' chemical potentials fixed. The relaxation volume is that energy's slope in the pressure, where 1 Å³ is 6.24 meV/GPa. It's the crystal's change of volume at a fixed number of sites. An atom's listed neighbours are only its nearest, and may leave out bonds that are over about a tenth longer. A charged defect's values depend on where its electrons go, and have the Fermi level tied to the valence band's top unless they name the conduction band. Where a strain splits either edge, dipoles and slopes take its mean, while the series takes the highest valence state and the lowest conduction one. Under biaxial strain the crystal is a film on the named plane with a free face, and under uniaxial stress a bar along the named direction with free sides, both by linear elasticity. Planes or directions that are alike in HSE06 are listed apart where another method tells them apart. They may be alike only by chance. Otherwise that method's state has less symmetry, or a slight distortion was averaged away in HSE06, and then which of them is singled out is arbitrary.", "notes": ["The series has no value for the charge 0 at any strain, since its run didn't finish."], "host_crystal": {"space_group": "F-43m", "a_b_c_Å": {"HSE06": [3.596, 3.596, 3.596], "DD-r²SCAN": [3.592, 3.592, 3.592], "r²SCAN": [3.61, 3.61, 3.61]}, "volume_per_atom_Å3": {"HSE06": 5.81, "DD-r²SCAN": 5.79, "r²SCAN": 5.88}, "bulk_modulus_GPa": {"HSE06": 404, "DD-r²SCAN": 411, "r²SCAN": 390}, "elastic_constants_in_HSE06_GPa": {"C11": 841, "C12": 186, "C44": 482}, "band_gap_eV": {"HSE06": 5.8, "DD-r²SCAN": 6.7, "r²SCAN": 5.0}, "gap_under_pressure_meV_per_GPa": {"HSE06": 3.3, "DD-r²SCAN": 3.8, "r²SCAN": 3.3, "G₀W₀": 5.0}, "dipole_to_add_per_unit_charge_for_the_conduction_band_in_HSE06_eV": [1.3, 1.3, 1.3, 0.0, 0.0, 0.0]}, "states": [{"charge": 1, "net_spin_μB": 0, "structure_in_HSE06": {"point_group_within_0.04_Å": "-43m", "in_words": "One Ti has 4 N at 1.80 Å, and lies on a site of B, which in the perfect crystal has 4 neighbours at a mean 1.56 Å.", "nearest_atoms_Å": ["Ti 0.00 0.00 0.00", "N -1.04 -1.04 -1.04", "N 1.04 1.04 -1.04", "N 1.04 -1.04 1.04", "N -1.04 1.04 1.04"]}, "Bader_charges_and_volumes_in_HSE06": "Ti +2.05 e and 6.7 Å³; the perfect host's B +2.24 e and 1.5 Å³; the perfect host's N -2.24 e and 10.1 Å³", "elastic_dipole_eV": {"HSE06": [28.4, 28.4, 28.4, 0.0, 0.0, 0.0], "DD-r²SCAN": [28.9, 28.9, 28.9, 0.0, 0.0, 0.0], "r²SCAN": [27.9, 27.9, 27.9, 0.0, 0.0, 0.0]}, "relaxation_volume_Å3": {"HSE06": 11.2, "DD-r²SCAN": 11.3, "r²SCAN": 11.5}, "relaxation_volume_with_the_Fermi_level_at_the_conduction_band_Å3": {"HSE06": 11.8, "DD-r²SCAN": 11.9, "r²SCAN": 12.0}, "slopes_of_the_formation_energy": {"meV_per_%_of_biaxial_strain": {"(0 0 1)": {"HSE06": -442, "DD-r²SCAN": -453, "r²SCAN": -440}}, "meV_per_%_of_strain_under_uniaxial_stress": {"[1 1 0]": {"HSE06": -223, "DD-r²SCAN": -228, "r²SCAN": -222}}}}, {"charge": 0, "net_spin_μB": 1, "structure_in_HSE06": {"point_group_within_0.04_Å": "-43m", "in_words": "One Ti has 4 N at 1.84 Å and 12 B at 2.60 to 2.62 Å, and lies on a site of B, which in the perfect crystal has 4 neighbours at a mean 1.56 Å. The largest moments, in μB, are 0.78 on Ti.", "nearest_atoms_Å": ["Ti 0.00 0.00 0.00", "N -1.08 -1.06 -1.06", "N 1.08 1.06 -1.06", "N 1.08 -1.06 1.06", "N -1.08 1.06 1.06", "B 0.03 -1.84 1.84", "B -0.03 -1.84 -1.84", "B -0.03 1.84 1.84", "B 0.03 1.84 -1.84", "B -1.85 1.85 0.03", "B -1.85 -1.85 -0.03", "B 1.85 1.85 -0.03", "B 1.85 0.03 -1.85", "B 1.85 -0.03 1.85", "B -1.85 -0.03 -1.85", "B 1.85 -1.85 0.03", "B -1.85 0.03 1.85"]}, "Bader_charges_and_volumes_in_HSE06": "Ti +1.76 e and 7.3 Å³", "elastic_dipole_eV": {"HSE06": [30.5, 30.5, 30.5, 0.0, 0.0, 0.0], "DD-r²SCAN": [31.1, 31.1, 31.1, 0.0, 0.0, 0.0], "r²SCAN": [32.4, 28.5, 28.5, 0.0, 0.0, 0.0]}, "relaxation_volume_Å3": {"HSE06": 12.1, "DD-r²SCAN": 12.1, "r²SCAN": 12.2}, "slopes_of_the_formation_energy": {"meV_per_%_of_biaxial_strain": {"(0 0 1), (0 1 0)": {"HSE06": -475, "DD-r²SCAN": -488, "r²SCAN": -488}, "(1 0 0)": {"HSE06": -475, "DD-r²SCAN": -488, "r²SCAN": -432}}, "meV_per_%_of_strain_under_uniaxial_stress": {"[1 1 0], [1 -1 0], [1 0 -1], [1 0 1]": {"HSE06": -240, "DD-r²SCAN": -246, "r²SCAN": -245}, "[0 1 1], [0 1 -1]": {"HSE06": -240, "DD-r²SCAN": -246, "r²SCAN": -217}}}}, {"charge": -1, "net_spin_μB": 2, "structure_in_HSE06": {"point_group_within_0.04_Å": "-43m", "in_words": "One Ti has 4 N at 1.88 Å and 12 B at 2.60 Å, and lies on a site of B, which in the perfect crystal has 4 neighbours at a mean 1.56 Å. The host's other largest moves are N by 0.33 Å, N by 0.33 Å, N by 0.33 Å and N by 0.33 Å. The largest moments, in μB, are 1.46 on Ti.", "nearest_atoms_Å": ["Ti 0.00 0.00 0.00", "N -1.09 -1.09 -1.09", "N 1.09 1.09 -1.09", "N 1.09 -1.09 1.09", "N -1.09 1.09 1.09", "B -1.84 1.84 0.04", "B 0.04 -1.84 1.84", "B -1.84 -1.84 -0.04", "B 1.84 1.84 -0.04", "B -0.04 -1.84 -1.84", "B 1.84 0.04 -1.84", "B 1.84 -0.04 1.84", "B -1.84 -0.04 -1.84", "B 1.84 -1.84 0.04", "B -0.04 1.84 1.84", "B 0.04 1.84 -1.84", "B -1.84 0.04 1.84"]}, "Bader_charges_and_volumes_in_HSE06": "Ti +1.38 e and 8.1 Å³", "elastic_dipole_eV": {"HSE06": [33.5, 33.5, 33.5, 0.0, 0.0, 0.0], "DD-r²SCAN": [34.4, 34.4, 34.4, 0.0, 0.0, 0.0], "r²SCAN": [32.6, 32.6, 32.6, 0.0, 0.0, 0.0]}, "relaxation_volume_Å3": {"HSE06": 13.3, "DD-r²SCAN": 13.4, "r²SCAN": 13.4}, "relaxation_volume_with_the_Fermi_level_at_the_conduction_band_Å3": {"HSE06": 12.7, "DD-r²SCAN": 12.8, "r²SCAN": 12.8}, "slopes_of_the_formation_energy": {"meV_per_%_of_biaxial_strain": {"(0 0 1)": {"HSE06": -521, "DD-r²SCAN": -539, "r²SCAN": -514}}, "meV_per_%_of_strain_under_uniaxial_stress": {"[1 1 0]": {"HSE06": -263, "DD-r²SCAN": -272, "r²SCAN": -259}}}}], "levels": [{"transition": "(+1/0)", "above_the_valence_band_eV": {"HSE06": 3.26, "DD-r²SCAN": 3.6, "r²SCAN": 2.89}, "growth_of_its_distance_from_the_valence_band_meV_per_GPa": {"HSE06": 5, "DD-r²SCAN": 5, "r²SCAN": 5}, "growth_of_its_distance_from_the_conduction_band_meV_per_GPa": {"HSE06": -2, "DD-r²SCAN": -2, "r²SCAN": -1}}, {"transition": "(0/-1)", "above_the_valence_band_eV": {"HSE06": 5.42, "DD-r²SCAN": 5.76, "r²SCAN": 4.8}, "growth_of_its_distance_from_the_valence_band_meV_per_GPa": {"HSE06": 7, "DD-r²SCAN": 8, "r²SCAN": 7}, "growth_of_its_distance_from_the_conduction_band_meV_per_GPa": {"HSE06": -4, "DD-r²SCAN": -4, "r²SCAN": -4}}], "agreement_of_the_methods": "Each of the defect's volumes and slopes has 3 methods. Of the 16 that aren't close to zero, they agree on every sign, and their range is a median 3% of the largest size. They agree on the order of the charges' volumes.", "series_in_HSE06": {"hydrostatic_pressure": {"volume_change_%": [-1.5, 0.0, 1.5], "pressure_GPa": [6.24, 0.0, -5.89], "band_gap_eV": [5.824, 5.805, 5.784], "charge_+1": {"change_in_formation_energy_meV": [431, 0, -419], "the_same_at_the_conduction_band_meV": [450, 0, -440], "mean_distance_from_Ti_to_its_4_nearest_N_Å": [1.794, 1.801, 1.808]}, "charge_0": {"change_in_formation_energy_meV": [null, 0, null], "mean_distance_from_Ti_to_its_4_nearest_N_Å": [null, 1.844, null]}, "charge_-1": {"change_in_formation_energy_meV": [508, 0, -498], "mean_distance_from_Ti_to_its_4_nearest_N_Å": [1.876, 1.884, 1.892]}, "(+1/0)_above_the_valence_band_eV": [null, 3.26, null], "(0/-1)_above_the_valence_band_eV": [null, 5.423, null]}, "biaxial_strain_on_(0 0 1)": {"strain_%": [-2.0, -1.0, 0.0, 1.0, 2.0], "stress_GPa": [-20.32, -9.8, 0.0, 9.12, 17.6], "volume_change_per_unit_strain": 1.56, "band_gap_eV": [5.566, 5.687, 5.805, 5.522, 5.257], "rise_of_the_valence_top_beyond_its_mean_slope_meV": [110, 52, 0, 95, 186], "what_spin–orbit_coupling_would_add_to_that_rise_meV": [-1, -1, 0, -8, -7], "charge_+1": {"change_in_formation_energy_meV": [979, 490, 0, -349, -708], "the_same_at_the_conduction_band_meV": [741, 373, 0, -632, -1255], "mean_distance_from_Ti_to_its_4_nearest_N_Å": [1.787, 1.794, 1.801, 1.808, 1.815]}, "charge_0": {"change_in_formation_energy_meV": [null, null, 0, null, null], "mean_distance_from_Ti_to_its_4_nearest_N_Å": [null, null, 1.844, null, null]}, "charge_-1": {"change_in_formation_energy_meV": [927, 469, 0, -619, -1236], "mean_distance_from_Ti_to_its_4_nearest_N_Å": [1.866, 1.875, 1.884, 1.893, 1.902]}, "(+1/0)_above_the_valence_band_eV": [null, null, 3.26, null, null], "(0/-1)_above_the_valence_band_eV": [null, null, 5.423, null, null]}, "uniaxial_stress_along_[1 1 0]": {"strain_%": [-1.0, 0.0, 1.0], "stress_GPa": [-9.84, 0.0, 9.25], "volume_change_per_unit_strain": 0.79, "band_gap_eV": [5.718, 5.805, 5.655], "rise_of_the_valence_top_beyond_its_mean_slope_meV": [53, 0, 47], "what_spin–orbit_coupling_would_add_to_that_rise_meV": [-7, 0, -7], "charge_+1": {"change_in_formation_energy_meV": [269, 0, -182], "the_same_at_the_conduction_band_meV": [182, 0, -331], "mean_distance_from_Ti_to_its_4_nearest_N_Å": [1.798, 1.801, 1.805]}, "charge_0": {"change_in_formation_energy_meV": [null, 0, null], "mean_distance_from_Ti_to_its_4_nearest_N_Å": [null, 1.844, null]}, "charge_-1": {"change_in_formation_energy_meV": [202, 0, -319], "mean_distance_from_Ti_to_its_4_nearest_N_Å": [1.88, 1.884, 1.889]}, "(+1/0)_above_the_valence_band_eV": [null, 3.26, null], "(0/-1)_above_the_valence_band_eV": [null, 5.423, null]}}, "run_times": ["HSE06 relaxation and search for lower states of the perfect supercell, in the DFT code (256 atoms): 29 s on one H200.", "HSE06 relaxation and search for lower states, in the DFT code, 3 runs (256 atoms): 2,393 to 5,545 s each on 8 vCPUs (Intel Xeon).", "HSE06 relaxations and searches for lower states under strain of the perfect supercell, in the DFT code (256 atoms): 44 s on one H100.", "HSE06 relaxations and searches for lower states under strain of the perfect supercell, in the DFT code, 2 runs (256 atoms): 46 to 103 s each on one H200.", "HSE06 relaxations and searches for lower states under strain, in the DFT code (256 atoms): 175 s on one H100.", "HSE06 relaxations and searches for lower states under strain, in the DFT code (256 atoms): 9,882 s on 8 vCPUs (AMD EPYC).", "DD-r²SCAN relaxation and search for lower states of the perfect supercell, in the DFT code (256 atoms): 29 s on one H200.", "DD-r²SCAN relaxation and search for lower states, in the DFT code, 3 runs (256 atoms): 57 to 82 s each on one H100.", "r²SCAN relaxation and search for lower states of the perfect supercell, in the DFT code (256 atoms): 100 s on 8 vCPUs (AMD EPYC).", "r²SCAN relaxation and search for lower states, in the DFT code, 3 runs (256 atoms): 230 to 626 s each on 8 vCPUs (AMD EPYC 9755)."]}